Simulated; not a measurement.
{"series": "Adsorption of H on hydroxylated HfO₂", "what_changes": "its form and face", "about": "These values are gathered from the members' own records, and the series may have further members that aren't given here. A pair of members is compared in the methods that have both. The methods disagree on it if two put it in opposite orders, each by more than any stated margin, and it's otherwise too close to tell if one is within that margin. Signs are counted likewise. A percentage is null where the mean size is within the margin. Agreement between methods doesn't show that they're right.", "quantities": [{"quantity": "adsorption energy, in eV", "methods_and_checks": ["Plane-wave PAW DFT, with one adsorbate in a periodic slab's cell. A learned potential proposed the poses, r²SCAN+rVV10 relaxed the best, and the other functionals took its lowest structure, which they relaxed again on metals and left as it was elsewhere, so another form may be lower in them. Each value is for the lowest structure found in which the adsorbate stays whole, counted from the clean slab and the free adsorbate, and is negative for binding. A member that reacted in every start, or in effect in its lowest structure, is missing. Reactions weren't searched for and no barrier was calculated, so a member with no remark on a lower product may be only metastable too. Members can also differ in their cell, as each one's coverage shows, and unlike surfaces in their slab's thickness and in how fully they're ended."], "members": [{"member": "hydroxylated monoclinic HfO₂(-111), with 2.3 terminal OH and 2.3 bridging OH per nm²", "note": "0.8 per nm²; H bonded to the surface's O at 0.96 Å, with 1 O–H bond of the slab opened; its class is unchecked against measurements", "r²SCAN+rVV10": -0.8, "rev-vdW-DF2": -0.88, "RPBE-D3": -0.66, "HSE06-D3": -0.73, "ωB97M-V": -0.63}, {"member": "hydroxylated monoclinic HfO₂(001), with 7.6 bridging OH per nm²", "note": "0.9 per nm²; H bonded to the surface's O at 0.96 Å; its class is unchecked against measurements", "r²SCAN+rVV10": -0.52, "rev-vdW-DF2": -0.66, "RPBE-D3": -0.45, "HSE06-D3": -0.49, "ωB97M-V": -0.27}, {"member": "amorphous HfO₂ with 6.7 OH per nm²", "note": "0.8 per nm²; H bonded to the surface's O at 0.96 Å, reaching below the outermost atoms; its class is unchecked against measurements", "r²SCAN+rVV10": -0.72, "rev-vdW-DF2": -0.75, "RPBE-D3": -0.58, "HSE06-D3": -0.71, "ωB97M-V": -0.45}], "agreement": {"margin": 0.05, "all methods": {"on_each_member's_sign": {"agree": 3, "disagree": 0}, "on_each_pair's_order": {"agree": 2, "disagree": 0, "too_close_to_tell": 1}}, "rev-vdW-DF2 against r²SCAN+rVV10": {"on_each_member's_sign": {"agree": 3, "disagree": 0}, "on_each_pair's_order": {"agree": 3, "disagree": 0}, "mean_difference": -0.0833, "mean_absolute_difference_as_percent_of_the_mean_size": 12.3, "mean_absolute_difference_in_changes_between_members_as_percent_of_their_mean_size": 39.3}, "RPBE-D3 against r²SCAN+rVV10": {"on_each_member's_sign": {"agree": 3, "disagree": 0}, "on_each_pair's_order": {"agree": 3, "disagree": 0}, "mean_difference": 0.117, "mean_absolute_difference_as_percent_of_the_mean_size": 17.2, "mean_absolute_difference_in_changes_between_members_as_percent_of_their_mean_size": 25.0}, "HSE06-D3 against r²SCAN+rVV10": {"on_each_member's_sign": {"agree": 3, "disagree": 0}, "on_each_pair's_order": {"agree": 2, "disagree": 0, "too_close_to_tell": 1}, "mean_difference": 0.0367, "mean_absolute_difference_as_percent_of_the_mean_size": 5.4, "mean_absolute_difference_in_changes_between_members_as_percent_of_their_mean_size": 21.4}, "ωB97M-V against r²SCAN+rVV10": {"on_each_member's_sign": {"agree": 3, "disagree": 0}, "on_each_pair's_order": {"agree": 3, "disagree": 0}, "mean_difference": 0.23, "mean_absolute_difference_as_percent_of_the_mean_size": 33.8, "mean_absolute_difference_in_changes_between_members_as_percent_of_their_mean_size": 35.7}}}]}